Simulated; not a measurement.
{"material": "P6/mmm TiB₂(10-11) on R-3m CdCN₂(01-12)", "family": "metals on semiconductors and insulators", "design": {"substrate": "CdCN2", "film": "TiB2", "fit": 1}, "method": "One abrupt interface between two stoichiometric slabs in vacuum, at 0 K, with the film strained to the substrate. Indices are on the axes of each space group's standard setting. Each crystal was relaxed beforehand in r²SCAN+rVV10 in VASP. The learned potential PET-MAD ranked its faces and endings, and with D3 chose the arrangement, and but for magnetic metals and some other magnets set the film's thinning and inner displacements and each slab's far face, which DFT holds as they are. r²SCAN+rVV10 in our DFT code (PAW, 480 eV, dipole correction) relaxed up to 6 Å on each side of the interface, and the same atoms of each slab alone, for up to three pairs of endings. The values are those of the pair with the highest work of separation less the cost of its two cuts, which is the potential's less what the bare slabs gain in DFT. Band edges are those of the unstrained bulk crystals in HSE06, plus any spin–orbit shift from r²SCAN in VASP, lined up by the atoms' potentials in each slab's middle, and followed to the interface along any field there.", "check_against_measurements": {"summary": "The barriers were compared with published measurements on 249 pairs, whatever face was measured and with a pair's two barriers related by its measured gap, and were 0.45 eV off for electrons and 0.53 for holes (root mean square), with the largest misses on wide gaps. Their differences between two substrates under one metal beat predicting none, though for electrons only narrowly without the gaps of over 5 eV, but those between two metals on one substrate didn't: they were 0.44 eV off against 0.38, though 70% of those measured at 0.2 eV or more had the right sign. The works were compared with those of 62 pairs, mostly from liquid drops on ceramics or glass and then raised by 28% (the median by which the solid metals' calculated surface energies exceed their liquids' measured surface tensions), and were 0.76 J/m² too high on average, most of all on nitrides, SiC and diamond, and their differences were worse than predicting none (1.04 against 0.54 J/m²). The dipole is unchecked. Where two metals' barriers were calculated to differ by 0.65 eV or more, the measured difference was typically a third of that, so a ranking of metals is the calculation's, and may not hold in real contacts. The 25 electron barriers that were calculated at 0.6 eV or less, with 1.5 eV or more for holes, were 0.5 eV too low on average. About a fifth of the library was added after this comparison: most of its magnets, ordered alloys and semimetals, every crystal of over 24 atoms, and those with Pr, Nd or a noble gas. Eleven electron barriers with those metals, seven of them Cr's, were then 0.77 eV off, or 0.43 without Cr on BN, which was 2.2 eV too low. Three more were stopped unfinished.", "properties": {"electron barrier": {"bar": "missed, with an error in a change of substrate of 0.63 eV, against a bar of 0.40 and 1.31 for predicting no change", "least_change_taken_as_resolved": "0.65 eV"}, "hole barrier": {"bar": "missed, with an error in a change of substrate of 0.80 eV, against a bar of 0.40 and 1.71 for predicting no change", "least_change_taken_as_resolved": "0.8 eV"}}, "failed": {"a barrier's change between two metals on one substrate": "an error of 0.44 eV, against a bar of 0.40 and 0.38 for predicting no change", "work of separation": "an error in a change of 1.04 J/m², against a bar of 0.45 and 0.54 for predicting no change"}}, "known_limit": "Against measurements of liquid metals on crystals with a gap, this method's works of separation did worse than predicting no change. They are those of ideal, clean faces, and can be many times the measured ones, above all on diamond, SiC and nitrides. Our DFT code often warns that a k-mesh, which is shifted off Γ, lacks the crystal's symmetry. For 107 bulk crystals with that warning, the HSE06 gaps were within 0.1 eV of VASP's. Its effect on the slabs is untested.", "warnings": ["Nothing tests how far the two crystals would react in time, or whether this interface could be grown. Other faces, endings or oxygen contents can give very different values."], "caution": "Some of these results are doubtful; see the notes after them.", "substrate": {"formula": "CdCN2", "space_group": "R-3m", "lattice_lengths_A": [3.533, 3.533, 14.586], "face": "(01-12)", "cells_in_the_ending": 1, "outer_planes_before_relaxing": "N, CdC at 0.5 Å, N at 1.0 Å, N at 2.8 Å", "on_the_relaxed_bare_face": "each element's outermost atom lies at a depth of 0.0 Å for N, 0.3 Å for C and 0.4 Å for Cd", "hse06_gap_eV": 3.6, "r2scan_rvv10_gap_without_spin_orbit_coupling_eV": 2.73, "spin_orbit_coupling_included": true, "bare_ionisation_energy_eV": 5.7, "bare_electron_affinity_eV": 2.11}, "film": {"formula": "TiB2", "space_group": "P6/mmm", "lattice_lengths_A": [3.026, 3.026, 3.219], "face": "(10-11)", "cells_in_the_ending": 1, "outer_planes_before_relaxing": "B, Ti at 0.3 Å, B at 0.7 Å, B at 2.0 Å", "on_the_relaxed_bare_face": "each element's outermost atom lies at a depth of 0.0 Å for B and 0.3 Å for Ti", "note": "The lattice lengths are the unstrained crystal's, and the bare levels the strained film's.", "bare_work_function_eV": 4.63}, "fit": "6 cells of TiB₂(10-11) on 4 of CdCN₂(01-12), with [11-2-3] along [4-1-3-1], in 74.5 Å² and 220 atoms; the film is strained by +3.0% and −4.0% in the plane and +0.3% along its normal", "values": {"electron_barrier_eV": 1.72, "hole_barrier_eV": 1.88, "work_of_separation_J_per_m2": 1.52, "shortest_distance_across_A": 1.52, "interface_dipole_eV": 0.8}, "standard_errors": {}, "definitions": {"electron_barrier_eV": "The substrate's conduction edge less the Fermi level.", "hole_barrier_eV": "The Fermi level less the substrate's valence edge.", "work_of_separation_J_per_m2": "The energy to part the interface into two relaxed slabs, with the film still strained.", "shortest_distance_across_A": "The shortest distance between an atom of the substrate and one of the film.", "interface_dipole_eV": "How far joining raises the film's levels against the substrate's, from where a common vacuum level puts them."}, "search": ["the learned potential PET-MAD, with D3's dispersion, relaxed 32 placings, and has a work of separation of 1.87 J/m² for this one", "CdCN₂ ends, before relaxing and in one cell of its face, in N, CdC at 0.5 Å, N at 1.0 Å, N at 2.8 Å", "TiB₂ ends, before relaxing and in one cell of its face, in B, Ti at 0.3 Å, B at 0.7 Å, B at 2.0 Å"], "other_endings": [], "bonding": "shortest distance across 1.52 Å (B–N, the film's atom first); contacts within 1.17 times their covalent radii and 0.7 Å of both atoms' shortest: B–N 2.7 per nm² at 1.52 Å, Ti–N 6.7 per nm² at 2.08–2.26 Å, B–Cd 4.0 per nm² at 2.30–2.59 Å", "structure": {"cell_A": [[7.066, 5.273, 0.0], [-7.066, 5.273, 0.0], [0.0, 0.0, 44.8]], "symbols": "N Cd C N N Cd C N N Cd C N N Cd C N N Cd C N N Cd C N N Cd C N N Cd C N N Cd C N N Cd C N N Cd C N N Cd C N N Cd C N N Cd C N N Cd C N N Cd C N N Cd C N N Cd C N N Cd C N N Cd C N N Cd C N N Cd C N N Cd C N N Cd C N N Cd C N N Cd C N N Cd C N N Cd C N B Ti B B Ti B B Ti B B Ti B B Ti B B Ti B B Ti B B Ti B B Ti B B Ti B B Ti B B Ti B B Ti B B Ti B B Ti B B Ti B B Ti B B Ti B B Ti B B Ti B B Ti B B Ti B B Ti B B Ti B B Ti B B Ti B B Ti B B Ti B B Ti B B Ti B B Ti B B Ti B B Ti B B Ti B B Ti B B Ti B", "substrate_atoms": 112, "positions_from_the_learned_potential_A": [[-1.76, 7.15, 7.23], [3.54, 3.27, 7.63], [-1.76, 5.98, 7.54], [5.3, 4.78, 7.88], [-0.0, 8.4, 9.98], [5.3, 4.62, 10.31], [-3.53, 7.25, 10.39], [-3.53, 6.09, 10.79], [5.3, 4.31, 12.68], [-3.53, 5.81, 13.15], [-1.77, 8.45, 13.15], [-1.77, 7.31, 13.63], [-0.0, 5.49, 15.5], [-1.77, 6.99, 15.97], [3.53, 4.36, 15.97], [3.53, 3.22, 16.45], [-1.77, 6.68, 18.32], [3.53, 2.91, 18.79], [-1.77, 5.54, 18.79], [5.3, 4.41, 19.27], [0.02, 7.82, 21.11], [5.31, 4.12, 21.52], [-3.59, 6.72, 21.75], [-3.58, 5.64, 22.37], [-1.85, 8.24, 23.48], [-4.29, 5.41, 24.57], [-1.46, 8.19, 24.59], [-1.09, 8.21, 25.81], [1.77, 1.88, 7.23], [0.0, 3.27, 7.63], [-5.3, 5.98, 7.54], [1.77, 4.78, 7.88], [3.53, 3.13, 9.98], [1.77, 4.62, 10.31], [-0.0, 1.98, 10.39], [0.0, 0.82, 10.79], [1.77, 4.31, 12.68], [0.0, 0.54, 13.15], [1.77, 3.17, 13.15], [1.77, 2.04, 13.63], [-3.53, 5.49, 15.5], [1.77, 1.72, 15.97], [0.0, 4.36, 15.97], [0.0, 3.22, 16.45], [1.77, 1.4, 18.32], [-0.0, 2.91, 18.79], [-5.3, 5.54, 18.79], [1.77, 4.41, 19.27], [-3.6, 7.76, 21.11], [1.78, 4.16, 21.51], [-0.02, 1.49, 21.67], [-0.08, 0.4, 22.27], [1.89, 3.99, 23.75], [-0.62, 0.82, 24.48], [1.66, 2.96, 24.33], [1.41, 1.91, 24.92], [1.77, 7.15, 7.23], [0.0, 8.54, 7.63], [1.77, 5.98, 7.54], [-5.3, 4.78, 7.88], [-3.53, 3.13, 9.98], [-5.3, 4.62, 10.31], [-0.0, 7.25, 10.39], [0.0, 6.09, 10.79], [-5.3, 4.31, 12.68], [-0.0, 5.81, 13.15], [1.77, 8.45, 13.15], [1.77, 7.31, 13.63], [3.53, 5.49, 15.5], [1.77, 6.99, 15.97], [0.0, 9.63, 15.97], [0.0, 8.5, 16.45], [1.77, 6.68, 18.32], [0.0, 8.18, 18.79], [1.77, 5.54, 18.79], [-5.3, 4.41, 19.27], [3.56, 7.87, 21.14], [-5.33, 4.14, 21.57], [-0.03, 6.76, 21.71], [-0.08, 5.67, 22.31], [1.73, 8.84, 23.76], [0.31, 5.54, 24.54], [2.1, 7.88, 24.4], [2.41, 6.93, 25.11], [-1.76, 1.88, 7.23], [-3.53, 3.27, 7.63], [5.3, 5.98, 7.54], [-1.76, 4.78, 7.88], [-0.0, 3.13, 9.98], [-1.77, 4.62, 10.31], [3.53, 7.25, 10.39], [3.53, 6.09, 10.79], [-1.77, 4.31, 12.68], [3.53, 5.81, 13.15], [-1.77, 3.17, 13.15], [-1.77, 2.04, 13.63], [-0.0, 0.22, 15.5], [-1.77, 1.72, 15.97], [-3.53, 4.36, 15.97], [-3.53, 3.22, 16.45], [-1.77, 1.4, 18.32], [-3.53, 2.91, 18.79], [5.3, 5.54, 18.79], [-1.77, 4.41, 19.27], [0.04, 2.57, 21.11], [-1.8, 4.18, 21.58], [3.61, 6.76, 21.65], [3.64, 5.63, 22.15], [-1.55, 3.09, 23.64], [3.74, 5.15, 24.47], [-1.95, 3.47, 24.69], [-2.38, 3.89, 25.8], [-5.62, 4.32, 37.57], [-0.68, 9.06, 37.26], [-6.43, 5.73, 37.08], [1.24, 1.38, 35.63], [-5.66, 4.25, 35.26], [-4.32, 6.24, 34.95], [-0.18, 9.8, 33.58], [1.16, 1.24, 33.25], [1.32, 9.39, 32.91], [-5.13, 5.05, 31.56], [-0.26, 9.67, 31.21], [1.08, 1.12, 30.88], [0.52, 8.2, 29.53], [-5.21, 4.92, 29.21], [-0.33, 9.55, 28.82], [-6.76, 5.22, 27.42], [0.44, 8.07, 27.21], [-5.24, 4.78, 26.87], [-2.09, 6.96, 37.57], [-4.21, 6.42, 37.26], [-2.89, 8.36, 37.08], [4.77, 4.01, 35.63], [-2.13, 6.89, 35.26], [-0.79, 8.87, 34.95], [-3.71, 7.16, 33.58], [4.69, 3.88, 33.25], [-2.21, 6.75, 32.91], [-1.59, 7.69, 31.56], [-3.79, 7.04, 31.22], [4.62, 3.76, 30.88], [-3.02, 5.57, 29.54], [-1.67, 7.56, 29.2], [-3.87, 6.93, 28.84], [-3.27, 7.84, 27.43], [-3.1, 5.4, 27.26], [-1.78, 7.36, 26.87], [-0.91, 0.8, 37.57], [4.03, 5.54, 37.26], [-1.72, 2.21, 37.08], [-1.12, 3.13, 35.63], [-0.95, 0.73, 35.26], [0.39, 2.72, 34.95], [4.53, 6.28, 33.58], [-1.2, 3.0, 33.25], [6.03, 5.87, 32.91], [-0.42, 1.53, 31.56], [4.45, 6.16, 31.22], [-1.27, 2.88, 30.89], [5.23, 4.69, 29.5], [-0.49, 1.4, 29.19], [4.37, 6.04, 28.84], [-2.09, 1.68, 27.47], [5.16, 4.57, 27.12], [-0.59, 1.29, 26.86], [2.62, 3.44, 37.57], [0.5, 2.91, 37.26], [1.82, 4.85, 37.08], [2.42, 5.77, 35.63], [2.58, 3.37, 35.26], [3.92, 5.36, 34.95], [1.0, 3.65, 33.58], [2.34, 5.64, 33.25], [2.5, 3.23, 32.91], [3.12, 4.17, 31.56], [0.92, 3.52, 31.22], [2.26, 5.51, 30.88], [1.7, 2.05, 29.52], [3.04, 4.05, 29.19], [0.86, 3.39, 28.84], [1.47, 4.31, 27.4], [1.61, 1.89, 27.07], [3.01, 3.96, 26.86], [-3.26, 2.56, 37.57], [1.68, 7.3, 37.26], [-4.07, 3.97, 37.08], [-3.47, 4.89, 35.63], [-3.31, 2.49, 35.26], [-1.97, 4.48, 34.95], [2.17, 8.04, 33.58], [-3.55, 4.76, 33.25], [3.67, 7.63, 32.91], [-2.77, 3.29, 31.56], [2.1, 7.91, 31.22], [-3.63, 4.64, 30.9], [2.87, 6.44, 29.52], [-2.85, 3.17, 29.22], [2.03, 7.78, 28.86], [-4.45, 3.44, 27.51], [2.76, 6.31, 27.08], [-2.94, 3.02, 26.92], [0.27, 5.2, 37.57], [-1.86, 4.67, 37.26], [-0.54, 6.61, 37.08], [0.06, 7.53, 35.63], [0.23, 5.13, 35.26], [1.56, 7.12, 34.95], [-1.36, 5.4, 33.58], [-0.02, 7.39, 33.25], [0.14, 4.99, 32.91], [0.76, 5.93, 31.56], [-1.43, 5.28, 31.23], [-0.1, 7.27, 30.88], [-0.65, 3.81, 29.53], [0.68, 5.79, 29.18], [-1.52, 5.15, 28.89], [-0.92, 6.06, 27.52], [-0.74, 3.68, 27.24], [0.52, 5.61, 26.84]], "relaxed_positions_A": [[-1.76, 7.15, 7.23], [3.54, 3.27, 7.63], [-1.76, 5.98, 7.54], [5.3, 4.78, 7.88], [-0.0, 8.4, 9.98], [5.3, 4.62, 10.31], [-3.53, 7.25, 10.39], [-3.53, 6.09, 10.79], [5.3, 4.31, 12.68], [-3.53, 5.81, 13.15], [-1.77, 8.45, 13.15], [-1.77, 7.31, 13.63], [0.0, 5.49, 15.5], [-1.77, 6.99, 15.97], [3.53, 4.36, 15.97], [3.53, 3.22, 16.45], [-1.77, 6.68, 18.32], [3.53, 2.91, 18.79], [-1.77, 5.54, 18.79], [5.3, 4.41, 19.27], [0.04, 7.81, 21.07], [5.33, 4.08, 21.57], [-3.57, 6.69, 21.72], [-3.56, 5.61, 22.35], [-1.76, 8.1, 23.47], [-4.29, 5.4, 24.6], [-1.43, 8.13, 24.6], [-1.15, 8.2, 25.84], [1.77, 1.88, 7.23], [0.0, 3.27, 7.63], [-5.3, 5.98, 7.54], [1.77, 4.78, 7.88], [3.53, 3.13, 9.98], [1.77, 4.62, 10.31], [-0.0, 1.98, 10.39], [0.0, 0.82, 10.79], [1.77, 4.31, 12.68], [0.0, 0.54, 13.15], [1.77, 3.17, 13.15], [1.77, 2.04, 13.63], [-3.53, 5.49, 15.5], [1.77, 1.72, 15.97], [0.0, 4.36, 15.97], [0.0, 3.22, 16.45], [1.77, 1.4, 18.32], [0.0, 2.91, 18.79], [-5.3, 5.54, 18.79], [1.77, 4.41, 19.27], [-3.58, 7.74, 21.1], [1.79, 4.15, 21.53], [0.0, 1.48, 21.62], [-0.04, 0.38, 22.19], [1.94, 4.0, 23.76], [-0.64, 0.79, 24.5], [1.68, 2.93, 24.29], [1.41, 1.89, 24.86], [1.77, 7.15, 7.23], [0.0, 8.54, 7.63], [1.77, 5.98, 7.54], [-5.3, 4.78, 7.88], [-3.53, 3.13, 9.98], [-5.3, 4.62, 10.31], [-0.0, 7.25, 10.39], [0.0, 6.09, 10.79], [-5.3, 4.31, 12.68], [0.0, 5.81, 13.15], [1.77, 8.45, 13.15], [1.77, 7.31, 13.63], [3.53, 5.49, 15.5], [1.77, 6.99, 15.97], [0.0, 9.63, 15.97], [0.0, 8.5, 16.45], [1.77, 6.68, 18.32], [0.0, 8.18, 18.79], [1.77, 5.54, 18.79], [-5.3, 4.41, 19.27], [3.57, 7.89, 21.11], [-5.31, 4.1, 21.61], [0.01, 6.74, 21.66], [-0.03, 5.66, 22.26], [1.74, 8.82, 23.8], [0.36, 5.58, 24.54], [2.17, 7.85, 24.4], [2.55, 6.89, 25.07], [-1.76, 1.88, 7.23], [-3.53, 3.27, 7.63], [5.3, 5.98, 7.54], [-1.76, 4.78, 7.88], [-0.0, 3.13, 9.98], [-1.77, 4.62, 10.31], [3.53, 7.25, 10.39], [3.53, 6.09, 10.79], [-1.77, 4.31, 12.68], [3.53, 5.81, 13.15], [-1.77, 3.17, 13.15], [-1.77, 2.04, 13.63], [0.0, 0.22, 15.5], [-1.77, 1.72, 15.97], [-3.53, 4.36, 15.97], [-3.53, 3.22, 16.45], [-1.77, 1.4, 18.32], [-3.53, 2.91, 18.79], [5.3, 5.54, 18.79], [-1.77, 4.41, 19.27], [0.04, 2.58, 21.09], [-1.78, 4.15, 21.63], [3.62, 6.74, 21.56], [3.64, 5.6, 22.01], [-1.48, 3.12, 23.69], [3.81, 5.07, 24.54], [-1.92, 3.48, 24.73], [-2.41, 3.88, 25.83], [-5.65, 4.34, 37.62], [-0.71, 9.08, 37.31], [-6.46, 5.74, 37.13], [1.21, 1.39, 35.67], [-5.69, 4.27, 35.31], [-4.35, 6.26, 34.99], [-0.21, 9.81, 33.62], [1.13, 1.26, 33.3], [1.29, 9.4, 32.96], [-5.16, 5.07, 31.6], [-0.29, 9.69, 31.25], [1.05, 1.13, 30.92], [0.48, 8.2, 29.55], [-5.25, 4.92, 29.24], [-0.37, 9.54, 28.84], [-6.79, 5.23, 27.45], [0.39, 8.05, 27.23], [-5.27, 4.79, 26.91], [-2.12, 6.97, 37.62], [-4.24, 6.44, 37.31], [-2.92, 8.38, 37.13], [4.74, 4.03, 35.67], [-2.16, 6.9, 35.31], [-0.82, 8.89, 34.99], [-3.74, 7.18, 33.62], [4.66, 3.9, 33.3], [-2.24, 6.77, 32.96], [-1.62, 7.7, 31.6], [-3.82, 7.05, 31.25], [4.58, 3.77, 30.91], [-3.05, 5.57, 29.57], [-1.72, 7.56, 29.22], [-3.91, 6.91, 28.86], [-3.31, 7.83, 27.47], [-3.13, 5.38, 27.28], [-1.83, 7.33, 26.87], [-0.94, 0.82, 37.62], [4.0, 5.56, 37.31], [-1.74, 2.23, 37.13], [-1.14, 3.15, 35.67], [-0.98, 0.75, 35.31], [0.36, 2.74, 34.99], [4.5, 6.3, 33.62], [-1.23, 3.02, 33.3], [6.0, 5.89, 32.96], [-0.45, 1.55, 31.6], [4.42, 6.17, 31.25], [-1.3, 2.88, 30.93], [5.19, 4.69, 29.53], [-0.54, 1.39, 29.23], [4.33, 6.03, 28.87], [-2.13, 1.66, 27.51], [5.11, 4.55, 27.16], [-0.62, 1.32, 26.9], [2.59, 3.46, 37.62], [0.47, 2.92, 37.31], [1.79, 4.87, 37.13], [2.39, 5.79, 35.67], [2.55, 3.39, 35.31], [3.89, 5.38, 34.99], [0.97, 3.66, 33.62], [2.31, 5.65, 33.3], [2.47, 3.25, 32.96], [3.09, 4.19, 31.6], [0.89, 3.53, 31.26], [2.22, 5.52, 30.92], [1.66, 2.05, 29.55], [2.99, 4.04, 29.24], [0.83, 3.38, 28.86], [1.43, 4.31, 27.42], [1.56, 1.89, 27.11], [2.97, 3.95, 26.9], [-3.29, 2.58, 37.62], [1.65, 7.32, 37.31], [-4.1, 3.99, 37.13], [-3.5, 4.91, 35.67], [-3.34, 2.51, 35.31], [-2.0, 4.5, 34.99], [2.15, 8.06, 33.62], [-3.58, 4.78, 33.3], [3.65, 7.65, 32.96], [-2.8, 3.31, 31.6], [2.06, 7.92, 31.26], [-3.66, 4.64, 30.93], [2.83, 6.44, 29.55], [-2.88, 3.16, 29.24], [1.99, 7.77, 28.88], [-4.49, 3.44, 27.53], [2.72, 6.3, 27.13], [-2.99, 2.99, 26.91], [0.24, 5.22, 37.62], [-1.89, 4.68, 37.31], [-0.57, 6.62, 37.13], [0.03, 7.54, 35.67], [0.2, 5.15, 35.31], [1.53, 7.13, 34.99], [-1.39, 5.42, 33.62], [-0.05, 7.41, 33.3], [0.11, 5.01, 32.96], [0.73, 5.95, 31.6], [-1.46, 5.29, 31.26], [-0.13, 7.28, 30.92], [-0.68, 3.8, 29.56], [0.65, 5.78, 29.21], [-1.55, 5.15, 28.9], [-0.95, 6.05, 27.55], [-0.79, 3.66, 27.27], [0.49, 5.62, 26.84]], "largest_force_eV_per_A": 0.056}, "notes_on_the_results": {"warnings": ["The joined cell has rearranged, moving an atom of N in CdCN₂ by 2.6 Å, and another search could end elsewhere."]}, "run_times": ["structure search with the learned potential PET-MAD and D3 (220 atoms): 586 s on 16 vCPUs (AMD EPYC).", "r²SCAN+rVV10 potentials and edges of a bulk crystal in our DFT code (4 atoms): 4 s on 16 vCPUs (AMD EPYC).", "HSE06 band edges of a bulk crystal in our DFT code (4 atoms): 6 s on 16 vCPUs (AMD EPYC).", "r²SCAN+rVV10 relaxation of a slab in our DFT code, 3 runs (108 to 220 atoms): 53 to 1,738 s each on 16 vCPUs (Intel Xeon).", "r²SCAN+rVV10 single point of a slab in our DFT code, 3 runs (108 to 220 atoms): 46 to 685 s each on 16 vCPUs (AMD EPYC, Intel Xeon)."]}